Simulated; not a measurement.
{"formula": "Y8Si5As", "space_group": "I-4", "property": "Bader charges", "method": {"name": "r²SCAN, with Bader's analysis of the density", "program": "our DFT code", "known_error": "In our tests on over 100 crystals, our DFT code's and VASP's mean charges of an element differed by 0.01 e in the median, and by about 0.3 e at most, in perchlorates, where our DFT code's match a calculation with all the electrons."}, "notes": ["A Bader charge is not an oxidation state: in a salt it's usually smaller, and in an alloy it also counts how the atoms share the space.", "Our own script averages the atoms' charges, and gives any maximum of the density on a bond between two like atoms of a non-metal or metalloid to those atoms.", "Electrons between the atoms, as in an electride, count as an atom's unless the density has a maximum there."], "values": {"mean_charges_e": {"Y": 1.6, "Si": -2.17, "As": -1.94}, "mean_basin_volumes_Å3": {"Y": 16.9, "Si": 34.0, "As": 33.2}}, "structure": {"cell": {"a": 8.775, "c": 8.782}, "sites": [["Y", "8g", 0.0664, 0.1828, 0.3089], ["Y", "8g", 0.0669, 0.3151, 0.9387], ["Si", "2a", 0, 0, 0], ["Si", "8g", 0.1256, 0.2497, 0.624], ["As", "2c", 0, 0.5, 0.25]], "relaxed_in": "r²SCAN", "starting_structure": "a guess, made by putting other elements into a known structure and scaling its cell"}, "ground_state": {"method": "r²SCAN", "program": "our DFT code", "energy_above_hull_meV_per_atom": 27, "magnetic_order": "none"}, "run_times": {"this_property": ["Our DFT code, r²SCAN single point with Bader charges (14 atoms, 256 k-points): 13 s on 16 vCPUs (AMD EPYC)."]}}